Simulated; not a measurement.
{"property": "the segregation of a surface solute to a step, and its effect on the step's energy", "crystal": "fcc Cu", "terrace": "(100)", "step": "the step along [011]", "guest": "Bi", "series": ["Solutes at the step along [011] on Cu(100), by the guest", "Bi as a solute at steps, by the surface and its step"], "method": "Plane-wave PAW DFT in VASP 6.6.1, in r²SCAN+rVV10, PBEsol and RPBE, with the datasets Cu and Bi_d (made for PBE), a cutoff of 400 eV and 0.3 eV of first-order Methfessel–Paxton smearing, from which the energies are extrapolated to none. In rVV10, b is 11.95. PBEsol relaxed the atoms, keeping their symmetry, until no force passed 0.020 eV/Å, with rough real-space projectors and 12 k-points in the whole zone. Each method's energy is a single point on that structure, stretched to the method's own bulk lattice, on 39 k-points in PBEsol and as dense a mesh in the others. The runs have no spin. There is no spin–orbit, zero-point or thermal term. No reconstruction was tried, though some real faces and edges have one. The slab is a (9 -1 1) vicinal face of 81 atoms, about 6 layers thick with its lowest 39 atoms held, whose terraces are 11.4 Å wide. It has one guest in each 7.6 Å along the steps. The k-mesh is about 1.4 times as dense each way as our usual one. All sites share that cell and k-mesh, and the single points have a dipole correction.", "definitions": "The guest took the place of one Cu atom in the top layer: in the terrace's middle, in the step's edge, or in its foot, which is the lower terrace's first bare row. It was also added against the step, where the next row would begin, and in each sort of hollow in the terrace's middle. Those slabs have one more Cu atom, which is counted at the bulk metal's energy, as if it came from a kink. Deeper sites, kinks and pairs of guests weren't tried, and any of them may lie lower. The binding is the lowest energy in the terrace's middle less the lowest at the step, so a positive one means that the guest gathers at steps. The ratio of occupancies is the Boltzmann factor of that alone, for dilute guests in equilibrium. The change in the step's energy is for moving one guest from the terraces to each 7.6 Å of step. Distances are PBEsol's, with the edge and the terrace's plane taken at the unrelaxed sites, and neighbours' coordinates are along the step, across it towards the lower terrace, and up from the terrace. A change in the work function is from the clean slab's, is converged only to about 0.04 eV, and is left out where a run's density hadn't settled enough for that.", "known_errors": "This method missed our check against 30 observations of whether a guest gathers at steps, which asked it to beat always guessing steps. The sign of r²SCAN+rVV10's binding was right in 27 of the 29 that it was run on, and PBEsol's and RPBE's in 28 of 30, exactly as many as by that guess. Every wrong sign was that of a binding within about 0.06 eV of zero, and r²SCAN+rVV10's for Fe in Pt compared unlike magnetic states. The test is weak: only two of the observed guests stay on terraces, several were seen as rows and not as single atoms, and it doesn't test the binding's size. Those counts are for our usual k-mesh. On a denser one, r²SCAN+rVV10's binding of S on Cu(100) goes from just under zero to 0.02 eV, which makes that sign wrong too. The cell's size is the largest numerical error that we found. In PBEsol tests of guests on Cu, Mo and Ru, terraces about 1.5 times as wide moved the binding by 0.01 to 0.12 eV, which is 5 to 40% of those over 0.1 eV. From five to seven layers, that of Cu in Mo ranged from 0.30 to 0.35 eV. From five to eight, that of In in Cu fell from 0.13 to 0.09 eV, though on a denser k-mesh only from 0.11 to 0.10. Denser meshes moved four guests' bindings by at most 0.02 eV (17%), but that of S on a thinner slab of Cu(100) from 0.03 to 0.06 eV. For 40 guests on Cu and Ag that we chose for their sensitivity to the mesh, one 1.4 times as dense each way as our usual one moved the bindings by a median of 0.03 eV and by at most 0.05 eV, and those over 0.1 eV by 4 to 30%. On Al, a mesh 1.7 times as dense each way as our usual one moved them by up to 0.05 eV, which took that of Ag from 0.25 to 0.20 eV (20%). Relaxing in each method moved those of In and O on Cu, which have no spin, by under 0.01 eV (5%). In r²SCAN+rVV10 it lowered that of Mo in Cu, whose moment differs between methods, by 0.03 eV (19%). Randomly moved starts found no lower site in four cases.", "binding_to_the_step_eV": {"r²SCAN+rVV10": 0.23, "PBEsol": 0.2, "RPBE": 0.19}, "agreement": "The methods agree on its sign, and their range is 19% of their mean.", "energies_relative_to_that_in_the_terrace_eV": {"in the edge": {"r²SCAN+rVV10": -0.23, "PBEsol": -0.2, "RPBE": -0.19}, "in the foot": {"r²SCAN+rVV10": 0.75, "PBEsol": 0.75, "RPBE": 0.63}, "added against the step": {"r²SCAN+rVV10": -0.12, "PBEsol": -0.07, "RPBE": -0.1}, "added on the terrace": {"r²SCAN+rVV10": 0.22, "PBEsol": 0.29, "RPBE": 0.15}}, "lowest_at_the_step": {"r²SCAN+rVV10": "in the edge", "PBEsol": "in the edge", "RPBE": "in the edge"}, "check_of_the_k_mesh": "On the relaxations' mesh, which is about 2.1 times as coarse each way, PBEsol's binding changes by +4 meV (2%), and its energies relative to the terrace by up to 62 meV.", "log10_of_the_ratio_of_the_best_step_site's_occupancy_to_the_best_terrace_site's": {"25 °C": {"r²SCAN+rVV10": 3.8, "PBEsol": 3.4, "RPBE": 3.2}, "200 °C": {"r²SCAN+rVV10": 2.4, "PBEsol": 2.1, "RPBE": 2.0}, "400 °C": {"r²SCAN+rVV10": 1.7, "PBEsol": 1.5, "RPBE": 1.4}}, "change_in_the_step's_energy_at_this_coverage_meV_per_ang": {"r²SCAN+rVV10": -30, "PBEsol": -26, "RPBE": -24}, "clean_step_energy_from_thicker_slabs_meV_per_ang": {"r²SCAN+rVV10": 71, "PBEsol": 65, "RPBE": 46}, "sites": [{"site": 1, "place": "in the terrace", "nearest_atoms": "4 Cu of the terrace at 2.70 to 2.71 Å and 4 Cu beneath the surface at 3.09 Å", "above_the_terrace's_plane_ang": 0.78, "energy_relative_to_that_in_the_terrace_eV": {"r²SCAN+rVV10": 0.0, "PBEsol": 0.0, "RPBE": 0.0}, "change_in_the_work_function_eV": {"PBEsol": -0.12}, "neighbours_from_the_guest_ang": ["Cu 2.57 -0.01 -0.82", "Cu -2.57 -0.01 -0.82", "Cu 0.00 2.57 -0.82", "Cu 0.00 -2.59 -0.78", "Cu -1.24 -1.27 -2.53", "Cu 1.24 -1.27 -2.53", "Cu -1.24 1.23 -2.55", "Cu 1.24 1.23 -2.55"]}, {"site": 2, "place": "in the edge", "nearest_atoms": "2 Cu of the edge at 2.66 Å, 1 Cu of the terrace at 2.74 Å, 2 Cu of the foot at 2.82 Å and 2 Cu beneath the surface at 2.96 Å", "beyond_the_edge_ang": 0.12, "above_the_edge_ang": 0.51, "energy_relative_to_that_in_the_terrace_eV": {"r²SCAN+rVV10": -0.23, "PBEsol": -0.2, "RPBE": -0.19}, "neighbours_from_the_guest_ang": ["Cu 2.58 -0.19 -0.60", "Cu -2.58 -0.19 -0.60", "Cu 0.00 -2.69 -0.56", "Cu -1.26 1.19 -2.22", "Cu 1.26 1.19 -2.22", "Cu -1.24 -1.38 -2.31", "Cu 1.24 -1.38 -2.31"]}, {"site": 3, "place": "in the foot", "nearest_atoms": "1 Cu of the terrace at 2.50 Å, 2 Cu of the edge at 2.62 Å and 2 Cu of the foot at 2.94 Å", "beyond_the_edge_ang": 2.04, "above_the_edge_ang": -0.31, "energy_relative_to_that_in_the_terrace_eV": {"r²SCAN+rVV10": 0.75, "PBEsol": 0.75, "RPBE": 0.63}, "change_in_the_work_function_eV": {"PBEsol": -0.1}, "neighbours_from_the_guest_ang": ["Cu 0.00 1.97 -1.55", "Cu 1.30 -2.25 0.28", "Cu -1.30 -2.25 0.28", "Cu 2.48 -0.76 -1.38", "Cu -2.48 -0.76 -1.38"]}, {"site": 4, "place": "added against the step", "nearest_atoms": "1 Cu of the edge at 2.68 Å, 2 Cu of the terrace at 2.70 Å and 2 Cu of the foot at 2.73 Å", "beyond_the_edge_ang": 2.58, "above_the_edge_ang": 0.28, "energy_relative_to_that_in_the_terrace_eV": {"r²SCAN+rVV10": -0.12, "PBEsol": -0.07, "RPBE": -0.1}, "neighbours_from_the_guest_ang": ["Cu 0.00 -2.66 -0.33", "Cu -1.28 1.24 -2.03", "Cu 1.28 1.24 -2.03", "Cu -1.31 -1.29 -2.02", "Cu 1.31 -1.29 -2.02"]}, {"site": 5, "place": "added on the terrace", "nearest_atoms": "4 Cu of the terrace at 2.63 Å", "above_the_terrace's_plane_ang": 1.88, "energy_relative_to_that_in_the_terrace_eV": {"r²SCAN+rVV10": 0.22, "PBEsol": 0.29, "RPBE": 0.15}, "neighbours_from_the_guest_ang": ["Cu 1.30 1.28 -1.89", "Cu -1.30 1.28 -1.89", "Cu 1.30 -1.31 -1.87", "Cu -1.30 -1.31 -1.87"]}], "clean_slab_in_PBEsol": {"work_function_eV": 4.59, "atom_of_the_terrace": {"neighbours_within_3.0_ang": 8, "filled_d_states'_centre_relative_to_the_Fermi_level_eV": -2.44}, "atom_of_the_foot": {"neighbours_within_3.0_ang": 10, "filled_d_states'_centre_relative_to_the_Fermi_level_eV": -2.66}, "atom_of_the_edge": {"neighbours_within_3.0_ang": 7, "filled_d_states'_centre_relative_to_the_Fermi_level_eV": -2.41}}, "bulk_lattices_ang": {"r²SCAN+rVV10": {"a": 3.571}, "PBEsol": {"a": 3.57}, "RPBE": {"a": 3.677}}, "doubts": ["Some of these results are doubtful; see the notes after them."], "notes_on_the_results": {"doubts": ["The guest that began in the foot moved by 1.3 Å, and so has largely left that site."]}, "run_times": ["r²SCAN+rVV10 fit of a bulk lattice, in VASP (1 atoms): 269 s on 16 vCPUs (AMD EPYC).", "PBEsol fit of a bulk lattice, in VASP (1 atoms): 50 s on 16 vCPUs (AMD EPYC).", "RPBE fit of a bulk lattice, in VASP (1 atoms): 55 s on 16 vCPUs (AMD EPYC).", "PBEsol relaxation of a slab, in VASP (27 atoms): 529 s on 16 vCPUs (AMD EPYC).", "PBEsol relaxation of a slab, in VASP, 5 runs (81 to 82 atoms): 1,012 to 7,134 s each on 32 vCPUs (AMD EPYC, Intel Xeon).", "PBEsol single point of a slab, in VASP, 7 runs (81 to 82 atoms): 754 to 2,125 s each on 32 vCPUs (AMD EPYC, Intel Xeon).", "r²SCAN+rVV10 single point of a slab, in VASP, 5 runs (81 to 82 atoms): 1,698 to 2,677 s each on 32 vCPUs (AMD EPYC, Intel Xeon).", "RPBE single point of a slab, in VASP, 5 runs (81 to 82 atoms): 1,056 to 2,170 s each on 32 vCPUs (AMD EPYC, Intel Xeon)."]}